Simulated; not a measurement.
{"series": "Ordered monolayers: R = 1H,1H,2H,2H-perfluorodecyl; bare ZrN(100); 3.82 molecules per nm²", "what_changes": "the head", "about": "These values are gathered from the members' own records, and the series may have further members that aren't given here. A pair of members is compared in the methods that have both. The methods disagree on it if two put it in opposite orders, each by more than any stated margin, and it's otherwise too close to tell if one is within that margin. Signs are counted likewise. A percentage is null where the mean size is within the margin. Agreement between methods doesn't show that they're right.", "quantities": [{"quantity": "the energy of the equation, per molecule, in eV", "methods_and_checks": ["Plane-wave PAW DFT in VASP 6.6.1, at 0 K with no vibrations. rev-vdW-DF2 relaxed the structures, and r²SCAN+rVV10, optB88-vdW and BEEF-vdW are single points on those. This slab is thin: with four more planes, one layer's change of work function went from 0.13 to 0.28 eV, and the energy moved by at most 0.05 eV (4%). These calculations missed our marks against measured monolayers, as their changes of work function are off by 69 to 87%, mostly too negative, and their energies are unchecked. A second, harder search of 55 random layers found a packing over 0.1 eV lower for 3 of them, by up to 0.3 eV (16%). It moved their changes of work function, which depend strongly on the packing, by about 0.14 eV (12%) on average, and by up to 1.6 eV."], "members": [{"member": "R–COOH → RCOO* + ½ H₂", "rev-vdW-DF2": -3.51, "r²SCAN+rVV10": -3.94, "optB88-vdW": -4.21, "BEEF-vdW": -3.57}, {"member": "R–NH₂ → RNH₂*", "rev-vdW-DF2": -1.57, "r²SCAN+rVV10": -1.83, "optB88-vdW": -2.11, "BEEF-vdW": -1.48}, {"member": "R–PO(OH)₂ → RPO₃H* + ½ H₂", "rev-vdW-DF2": -4.44, "r²SCAN+rVV10": -4.96, "optB88-vdW": -5.17, "BEEF-vdW": -4.32}, {"member": "R–SH → RS* + ½ H₂", "rev-vdW-DF2": -2.41, "r²SCAN+rVV10": -2.8, "optB88-vdW": -3.01, "BEEF-vdW": -2.41}], "agreement": {"margin": 0.1, "all methods": {"on_each_member's_sign": {"agree": 4, "disagree": 0}, "on_each_pair's_order": {"agree": 6, "disagree": 0}}, "r²SCAN+rVV10 against rev-vdW-DF2": {"on_each_member's_sign": {"agree": 4, "disagree": 0}, "on_each_pair's_order": {"agree": 6, "disagree": 0}, "mean_difference": -0.4, "mean_absolute_difference_as_percent_of_the_mean_size": 13.4, "mean_absolute_difference_in_changes_between_members_as_percent_of_their_mean_size": 8.4}, "optB88-vdW against rev-vdW-DF2": {"on_each_member's_sign": {"agree": 4, "disagree": 0}, "on_each_pair's_order": {"agree": 6, "disagree": 0}, "mean_difference": -0.642, "mean_absolute_difference_as_percent_of_the_mean_size": 21.5, "mean_absolute_difference_in_changes_between_members_as_percent_of_their_mean_size": 6.9}, "BEEF-vdW against rev-vdW-DF2": {"on_each_member's_sign": {"agree": 4, "disagree": 0}, "on_each_pair's_order": {"agree": 6, "disagree": 0}, "mean_difference": 0.0375, "mean_absolute_difference_as_percent_of_the_mean_size": 2.3, "mean_absolute_difference_in_changes_between_members_as_percent_of_their_mean_size": 6.5}}}, {"quantity": "the change of work function, in eV"}]}